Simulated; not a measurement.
{"material": "amorphous Si₆₄Al₃₆ oxide", "family": "silicate, aluminate and oxynitride glasses", "design": {"Al": 36, "Mg": 0, "Sr": 0, "La": 0, "Y": 0, "Sc": 0, "Ta": 0, "Ti": 0, "nitrogen": 0}, "nominal_atomic_percent": {"Si": 22.7, "Al": 12.77, "O": 64.54}, "method": "One small cell of this glass, which a learned potential quenched from the melt. r²SCAN in the DFT code relaxed the atoms without spin, in a cell whose volume the potential had set, and HSE06 was run on the result. A gap lies between a cell's highest filled and lowest empty levels at Γ, so tail and defect states count. The formation energy is from the elements' crystals and O₂ and N₂ molecules, with no correction. The quench is many orders of magnitude faster than any real melt's, and the glass has no hydrogen or pores, so a deposited film may be denser or lighter. This composition may crystallise or unmix when it is really melted.", "check_against_measurements": "None of these values has been checked against measurements.", "atoms_in_the_cell": {"Al": 10, "O": 51, "Si": 18}, "shows_crystalline_order": false, "formation_energy_ev_per_atom": -2.938, "r2scan_gap_ev": 4.943, "hse06_gap_ev": 6.067, "relaxation": {"converged": true, "steps": 6, "energy_change_ev": -0.063, "largest_force_left_ev_per_angstrom": 0.019}, "structure_from_the_learned_potential": {"cubic_cell_side_angstrom": 10.375, "positions_angstrom": {"Al": [[5.151, 2.487, 6.232], [8.705, 8.627, 3.528], [6.006, 4.707, 7.513], [8.5, 1.209, 3.238], [0.41, 3.452, 8.698], [0.933, 9.353, 2.928], [2.809, 1.75, 2.678], [4.599, 3.546, 1.856], [9.272, 8.759, 6.671], [10.308, 8.268, 10.293]], "O": [[8.688, 2.587, 1.838], [6.338, 3.852, 5.859], [6.389, 6.826, 0.412], [0.86, 3.446, 5.936], [7.586, 4.371, 3.564], [3.98, 7.133, 3.944], [0.022, 7.61, 7.198], [9.421, 3.461, 9.781], [2.855, 3.086, 1.471], [1.925, 5.999, 2.9], [5.333, 0.391, 8.801], [9.652, 10.196, 3.188], [5.52, 4.325, 0.657], [4.935, 6.012, 7.155], [2.069, 8.985, 4.208], [4.655, 8.211, 8.599], [9.97, 4.945, 2.663], [6.927, 0.525, 3.012], [8.461, 8.595, 5.22], [2.502, 6.806, 7.763], [1.995, 0.339, 2.099], [8.76, 4.434, 6.041], [3.891, 8.385, 6.143], [2.176, 2.412, 4.078], [6.054, 9.27, 0.347], [4.31, 2.32, 10.078], [3.471, 2.745, 6.346], [5.622, 1.27, 5.171], [3.425, 9.601, 0.035], [0.262, 5.901, 5.016], [0.276, 1.812, 8.084], [4.572, 9.717, 3.82], [4.635, 1.799, 2.711], [5.65, 2.869, 7.919], [1.04, 8.858, 1.183], [6.991, 2.158, 10.114], [6.935, 5.05, 8.903], [9.253, 0.878, 10.174], [0.731, 9.714, 9.419], [2.83, 4.899, 5.074], [8.605, 8.324, 0.058], [2.004, 3.727, 9.347], [0.603, 6.828, 9.646], [0.346, 5.11, 7.677], [10.225, 7.672, 3.159], [1.891, 1.288, 10.214], [9.141, 10.072, 7.737], [7.998, 4.945, 0.981], [4.375, 4.715, 3.062], [7.495, 8.201, 2.4], [8.393, 2.228, 4.652]], "Si": [[10.329, 4.752, 6.085], [3.602, 8.598, 4.543], [6.665, 5.285, 0.097], [5.492, 0.684, 3.692], [5.638, 1.918, 9.252], [0.938, 6.665, 8.101], [2.386, 3.346, 5.349], [10.067, 0.499, 8.771], [0.41, 6.152, 3.412], [3.316, 5.688, 3.728], [1.933, 10.125, 0.434], [2.728, 2.648, 10.25], [7.757, 3.647, 5.024], [7.184, 8.175, 0.831], [4.017, 7.322, 7.39], [8.577, 2.306, 0.104], [4.856, 9.423, 9.641], [8.575, 4.265, 2.28]]}}, "structure_relaxed_by_dft": {"cubic_cell_side_angstrom": 10.375, "positions_angstrom": {"Al": [[5.147, 2.481, 6.23], [8.695, 8.609, 3.515], [6.003, 4.711, 7.522], [8.507, 1.191, 3.248], [0.416, 3.461, 8.72], [0.948, 9.337, 2.915], [2.824, 1.733, 2.691], [4.603, 3.549, 1.891], [9.299, 8.777, 6.64], [10.301, 8.271, 10.287]], "O": [[8.677, 2.579, 1.827], [6.346, 3.856, 5.854], [6.371, 6.828, 0.396], [0.861, 3.443, 5.921], [7.579, 4.361, 3.555], [4.009, 7.131, 3.946], [0.031, 7.624, 7.188], [9.407, 3.462, 9.78], [2.869, 3.083, 1.487], [1.936, 5.999, 2.922], [5.333, 0.385, 8.789], [9.652, 10.179, 3.165], [5.538, 4.314, 0.698], [4.933, 6.009, 7.141], [2.06, 8.949, 4.209], [4.659, 8.195, 8.603], [9.978, 4.926, 2.675], [6.936, 0.513, 3.015], [8.464, 8.607, 5.207], [2.505, 6.801, 7.757], [2.005, 0.323, 2.109], [8.762, 4.432, 6.037], [3.884, 8.385, 6.142], [2.233, 2.396, 4.107], [6.05, 9.273, 0.34], [4.281, 2.33, 10.032], [3.477, 2.781, 6.391], [5.628, 1.278, 5.166], [3.415, 9.63, 0.009], [0.25, 5.913, 5.01], [0.292, 1.833, 8.092], [4.552, 9.727, 3.826], [4.65, 1.797, 2.712], [5.665, 2.858, 7.909], [1.051, 8.848, 1.173], [6.972, 2.159, 10.105], [6.927, 5.045, 8.915], [9.22, 0.878, 10.138], [0.739, 9.728, 9.414], [2.812, 4.92, 5.099], [8.6, 8.323, 0.062], [1.998, 3.751, 9.378], [0.596, 6.828, 9.641], [0.345, 5.109, 7.669], [10.213, 7.653, 3.125], [1.848, 1.316, 10.253], [9.166, 10.086, 7.705], [8.01, 4.973, 0.987], [4.372, 4.69, 3.115], [7.47, 8.188, 2.402], [8.411, 2.223, 4.649]], "Si": [[10.338, 4.756, 6.074], [3.6, 8.585, 4.542], [6.665, 5.286, 0.109], [5.492, 0.673, 3.692], [5.617, 1.909, 9.243], [0.941, 6.677, 8.102], [2.398, 3.36, 5.366], [10.075, 0.511, 8.761], [0.414, 6.147, 3.406], [3.324, 5.689, 3.754], [1.922, 10.135, 0.426], [2.714, 2.66, 10.27], [7.765, 3.644, 5.016], [7.172, 8.172, 0.826], [4.016, 7.321, 7.383], [8.555, 2.307, 0.089], [4.851, 9.418, 9.634], [8.57, 4.267, 2.276]]}}, "run_times": ["a learned potential's quench at 7 K/ps in LAMMPS, 4 melts to a run, 4 runs (398 to 403 atoms): 3,020 to 3,591 s each on 4 vCPUs (AMD EPYC, Intel Xeon).", "a learned potential's quench of 6 small cells in LAMMPS (79 atoms): 201 s on 4 vCPUs (Intel Xeon).", "r²SCAN relaxation, 6 runs (79 atoms): 16 to 26 s each on 16 vCPUs (AMD EPYC, Intel Xeon).", "r²SCAN single point, 6 runs (79 atoms): 4 to 8 s each on 16 vCPUs (AMD EPYC, Intel Xeon).", "HSE06 single point, 6 runs (79 atoms): 10 to 20 s each on 16 vCPUs (AMD EPYC, Intel Xeon)."]}